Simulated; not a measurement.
{"formula": "PtAl4Ge", "space_group": "P4/mmm", "property": "plasma frequency and Fermi velocity", "method": {"name": "r²SCAN", "program": "The DFT code and BoltzTraP2 26.3.1", "known_error": "In our tests on 28 metals, its plasma frequencies missed the measured ones by 13% in the median and were mostly too high, most of all in the magnets Fe and FeSn, at 1.7 and 2.6 times the measured."}, "notes": ["BoltzTraP2 interpolated the bands from 1152 irreducible k-points. The sums over the Fermi surface are at 300 K, without spin–orbit coupling. The plasma frequency is Drude's, unscreened. All electrons are taken to have one mean free path λ, which isn't calculated. Correlations that make electrons heavier are left out."], "values": {"plasma_frequency_eV": 4.01, "rms_fermi_velocity_1e5_m_per_s": 7.84, "resistivity_times_mean_free_path_1e-16_ohm_m2": 26.4, "lowest_plasma_frequency_eV": 3.91, "highest_plasma_frequency_eV": 4.06, "resistivity_times_mean_free_path_along_best_axis_1e-16_ohm_m2": 25.4, "resistivity_times_mean_free_path_along_worst_axis_1e-16_ohm_m2": 28.6}, "structure": {"cell": {"a": 4.255, "c": 5.904}, "sites": [["Pt", "1a", 0, 0, 0], ["Al", "4i", 0, 0.5, 0.2324], ["Ge", "1d", 0.5, 0.5, 0.5]], "relaxed_in": "r²SCAN", "starting_structure": "a guess, made by putting other elements into another crystal's structure, and relaxing or resizing it with learned potentials"}, "ground_state": {"method": "r²SCAN", "program": "dft", "energy_above_hull_meV_per_atom": 0, "magnetic_order": "none"}, "notes_on_the_results": {"notes": ["The plasma frequency is 4.06 eV in the ab plane and 3.91 along c, with a root mean square of 4.01. On their own k-mesh, these sums have 0.18 states per eV and atom at the Fermi level.", "The resistivity times λ is 25.4 × 10⁻¹⁶ Ω m² in the ab plane and 28.6 along c, with a harmonic mean of 26.4."]}, "run_times": {"this_property": ["r²SCAN single point with band energies, 5 runs (6 atoms, 392 k-points): from 8 s (bands at 189 k-points) to 13 s (bands at 320 k-points) on 4 vCPUs (AMD EPYC), summing to 54 s.", "r²SCAN single point with band energies, 2 runs (6 atoms, 392 k-points): 4 s (bands at 432 k-points) and 8 s (bands at 1,152 k-points) on 16 vCPUs (AMD EPYC).", "BoltzTraP2, band interpolation and Boltzmann transport, 4 runs (6 atoms, 4 bands): from 8 s (189 irreducible k-points) to 12 s (1,152 irreducible k-points) on 4 vCPUs (AMD EPYC), summing to 37 s.", "Together these used 9.3 vCPU-minutes."]}}